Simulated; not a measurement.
{"formula": "Tl2GaF5", "space_group": "Cmcm", "property": "Bader charges", "method": {"name": "r²SCAN, with Bader's analysis of the density", "program": "our DFT code", "known_error": "In our tests on over 100 crystals, our DFT code's and VASP's mean charges of an element differed by 0.01 e in the median, and by about 0.3 e at most, in perchlorates, where our DFT code's match a calculation with all the electrons."}, "notes": ["A Bader charge is not an oxidation state: in a salt it's usually smaller, and in an alloy it also counts how the atoms share the space.", "Our own script averages the atoms' charges, and gives any maximum of the density on a bond between two like atoms of a non-metal or metalloid to those atoms.", "The values leave out spin–orbit coupling.", "The remaining notes are on the crystal's structure and ground state.", "Without spin–orbit coupling, the gap in r²SCAN of a halide of Tl or Pb is typically about 10% too narrow.", "With spin–orbit coupling a gap in r²SCAN is usually too narrow, so it needn't be nearer the real one than the gap without."], "structure": {"cell": {"a": 8.872, "b": 8.804, "c": 7.735}, "sites": [["Tl", "8g", 0.2491, 0.2603, 0.25], ["Ga", "4a", 0, 0, 0], ["F", "4c", 0, 0.0317, 0.25], ["F", "8e", 0.211, 0, 0], ["F", "8f", 0, 0.2106, 0.5332]], "relaxed_in": "r²SCAN", "starting_structure": "a guess, made by putting other elements into another crystal's structure, and relaxing or resizing it with learned potentials"}, "values": {"mean_charges_e": {"Tl": 0.89, "Ga": 2.18, "F": -0.79}, "mean_basin_volumes_Å3": {"Tl": 29.4, "Ga": 6.4, "F": 14.6}}, "ground_state": {"method": "r²SCAN", "program": "our DFT code", "energy_above_hull_meV_per_atom": 12, "magnetic_order": "none"}, "notes_on_the_results": {"notes": ["The basins leave out 9% of the cell, where the density is under 0.001 electrons per bohr³."]}, "run_times": {"this_property": ["Our DFT code, r²SCAN single point with Bader charges (16 atoms, 144 k-points): 40 s on 4 vCPUs (Intel Xeon)."]}}